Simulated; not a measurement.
{"series": "Adsorption of the methylaluminium chlorides on a free monolayer of WSe₂, beyond DFT", "what_changes": "the number of Cl", "about": "These values are gathered from the members' own records, and the series may have further members that aren't given here. A pair of members is compared in the methods that have both. The methods disagree on it if two put it in opposite orders, each by more than any stated margin, and it's otherwise too close to tell if one is within that margin. Signs are counted likewise. A percentage is null where the mean size is within the margin. Agreement between methods doesn't show that they're right.", "quantities": [{"quantity": "adsorption energy, in eV", "methods_and_checks": ["Plane-wave PAW DFT, with one adsorbate in a periodic slab's cell. A learned potential proposed the poses, r²SCAN+rVV10 relaxed the best, and the other functionals took its lowest structure, which they relaxed again on metals and left as it was elsewhere, so another form may be lower in them. Each value is for the lowest structure found in which the adsorbate stays whole, counted from the clean slab and the free adsorbate, and is negative for binding. A member that reacted in every start, or in effect in its lowest structure, is missing. Reactions weren't searched for and no barrier was calculated, so a member with no remark on a lower product may be only metastable too. Members can also differ in their cell, as each one's coverage shows, and unlike surfaces in their slab's thickness and in how fully they're ended. The methods beyond DFT are single points on r²SCAN+rVV10's structures. The RPA takes the whole slab and PBEsol's orbitals, and rSE adds renormalised single excitations. A CCSD(T)-corrected value is RPA+rSE's on the slab, or failing that r²SCAN+rVV10's, plus CCSD(T)'s difference from it on a capped cluster."], "members": [{"member": "AlMe3", "note": "0.7 per nm²; Al partly bonded to the surface's Se at 2.97 Å; counted from the monomer, though its vapour can be largely dimers; in r²SCAN+rVV10 its class is unchecked against measurements; in RPA+rSE its class is unchecked against measurements", "RPA+rSE": -0.52, "RPA": -0.41, "r²SCAN+rVV10": -0.54, "rev-vdW-DF2": -0.49, "RPBE-D3": -0.63, "HSE06-D3": -0.83, "ωB97M-V": -0.62}, {"member": "AlMe2Cl", "note": "0.7 per nm²; Al partly bonded to the surface's Se at 2.90 Å; counted from the monomer, though its vapour can be largely dimers; in r²SCAN+rVV10 its class is unchecked against measurements; in RPA+rSE its class is unchecked against measurements", "RPA+rSE": -0.56, "RPA": -0.45, "r²SCAN+rVV10": -0.57, "rev-vdW-DF2": -0.52, "RPBE-D3": -0.67, "HSE06-D3": -0.9, "ωB97M-V": -0.65}, {"member": "AlCl3", "note": "0.7 per nm²; Al bonded to the surface's Se at 2.67 Å; counted from the monomer, though its vapour can be largely dimers; in r²SCAN+rVV10 its class is unchecked against measurements; in RPA+rSE its class is unchecked against measurements", "RPA+rSE": -0.75, "RPA": -0.61, "r²SCAN+rVV10": -0.76, "rev-vdW-DF2": -0.69, "RPBE-D3": -0.86, "HSE06-D3": -1.15, "ωB97M-V": -0.82}], "agreement": {"margin": 0.05, "all methods": {"on_each_member's_sign": {"agree": 3, "disagree": 0}, "on_each_pair's_order": {"agree": 2, "disagree": 0, "too_close_to_tell": 1}}, "RPA against RPA+rSE": {"on_each_member's_sign": {"agree": 3, "disagree": 0}, "on_each_pair's_order": {"agree": 2, "disagree": 0, "too_close_to_tell": 1}, "mean_difference": 0.12, "mean_absolute_difference_as_percent_of_the_mean_size": 19.7, "mean_absolute_difference_in_changes_between_members_as_percent_of_their_mean_size": 13.0}, "r²SCAN+rVV10 against RPA+rSE": {"on_each_member's_sign": {"agree": 3, "disagree": 0}, "on_each_pair's_order": {"agree": 2, "disagree": 0, "too_close_to_tell": 1}, "mean_difference": -0.0133, "mean_absolute_difference_as_percent_of_the_mean_size": 2.2, "mean_absolute_difference_in_changes_between_members_as_percent_of_their_mean_size": 4.3}, "rev-vdW-DF2 against RPA+rSE": {"on_each_member's_sign": {"agree": 3, "disagree": 0}, "on_each_pair's_order": {"agree": 2, "disagree": 0, "too_close_to_tell": 1}, "mean_difference": 0.0433, "mean_absolute_difference_as_percent_of_the_mean_size": 7.1, "mean_absolute_difference_in_changes_between_members_as_percent_of_their_mean_size": 13.0}, "RPBE-D3 against RPA+rSE": {"on_each_member's_sign": {"agree": 3, "disagree": 0}, "on_each_pair's_order": {"agree": 2, "disagree": 0, "too_close_to_tell": 1}, "mean_difference": -0.11, "mean_absolute_difference_as_percent_of_the_mean_size": 18.0, "mean_absolute_difference_in_changes_between_members_as_percent_of_their_mean_size": 0.0}, "HSE06-D3 against RPA+rSE": {"on_each_member's_sign": {"agree": 3, "disagree": 0}, "on_each_pair's_order": {"agree": 2, "disagree": 0, "too_close_to_tell": 1}, "mean_difference": -0.35, "mean_absolute_difference_as_percent_of_the_mean_size": 57.4, "mean_absolute_difference_in_changes_between_members_as_percent_of_their_mean_size": 39.1}, "ωB97M-V against RPA+rSE": {"on_each_member's_sign": {"agree": 3, "disagree": 0}, "on_each_pair's_order": {"agree": 2, "disagree": 0, "too_close_to_tell": 1}, "mean_difference": -0.0867, "mean_absolute_difference_as_percent_of_the_mean_size": 14.2, "mean_absolute_difference_in_changes_between_members_as_percent_of_their_mean_size": 13.0}}}]}